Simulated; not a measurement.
{"property": "energy of slip along a plane", "host": "InAs", "host_structure": "zinc-blende", "slip": "slip by 1/2[1 -1 0] on (1 1 1), in the glide set", "series": ["The slip by 1/2[1 -1 0] on (1 1 1), in the glide set in zinc-blende crystals", "Slip in zinc-blende InAs"], "definition": "It's the generalised stacking-fault energy: the excess over the perfect crystal, for each unit of area, as the crystal above a plane slips on that below. Its highest value is the unstable fault energy, and isn't a dislocation's Peierls barrier. On the straight path the atoms and the cell relax only along the normal. Its second half mirrors its first. On the free path they also relax sideways, at right angles to the vector. No atom relaxes along the vector, and the plane keeps its smallest cell, so a lower route may exist.", "method": "r²SCAN, with plane waves and PAW, in a leaning periodic cell of 12 atoms with no vacuum, and one slip plane in its 21 Å. The learned potential PET-MAD mapped 165 shifts, up to 1.5 Å to either side of the straight path. Its lowest route gave the free path's starts. The plane waves faded out smoothly about a cutoff of 390 eV, with Gaussian smearing of 0.05 eV, and energies are taken to zero width. It was relaxed on 6×6×1 (generalised) k-points, and its energy is on 11×11×1 (generalised). The DFT code's search for lower electronic states ran on each final structure, and included magnetic ones. HSE06, PBEsol and LDA repeated the highest points as single points on r²SCAN's structures, at 300, 300 and 300 eV. The structures were scaled by 0.996 for PBEsol and 0.986 for LDA, which brings the pure host to that functional's own volume. HSE06 took the coarser mesh, and its energies add r²SCAN's change from that to the finer one. There is no spin–orbit coupling, and no vibration or temperature. Neighbours are listed out to 3.23 Å, or to 1.22 times the nearest one's distance if that is more.", "known_errors": "The energy of slip hasn't been checked against measurements. Cells half as long again moved six curves' tops by 0.3% on average. A search on a wider grid, with about four times the points, found no lower unbroken path for any of 20 curves drawn at random.", "doubts": ["Some of these results are doubtful; see the notes after them."], "geometry_r2SCAN": {"vector_in_the_printed_cells_ang": [2.16, -3.741, 0.0], "its_length_ang": 4.32, "gap_between_the_atomic_planes_ang": 0.882}, "straight_path": {"highest_energy_mJ_per_m2": {"r2SCAN": 2829, "HSE06": 2923, "PBEsol": 2672, "LDA": 2819}, "agreement": "The methods agree on the sign. They span 251, or 9% of their mean size.", "its_share_of_the_vector": 0.5, "steepest_slope_r2SCAN_GPa": 25.55, "curve_r2SCAN": {"share_of_the_vector": [0.062, 0.125, 0.188, 0.25, 0.312, 0.375, 0.438, 0.5], "energy_mJ_per_m2": [244, 849, 1515, 2051, 2424, 2664, 2796, 2829], "restoring_stress_GPa": [17.38, 25.47, 22.51, 16.45, 11.15, 6.55, 3.0, 0.0], "expansion_along_the_normal_ang": [0.06, 0.25, 0.48, 0.68, 0.84, 0.98, 1.06, 1.09], "gap_on_the_mesh_eV": [0.75, 0.14, 0.0, 0.0, 0.0, 0.0, 0.0, 0.0], "shortest_distance_across_the_plane_ang": ["As–In 2.46", "As–In 2.36", "As–In 2.33", "As–In 2.33", "As–In 2.33", "As–In 2.34", "As–In 2.35", "As–In 2.35"]}, "at_the_highest_point_r2SCAN": {"on_the_coarser_mesh_mJ_per_m2": 2795, "nearest_inequivalent_atoms": [{"element": "As", "height_ang": -4.51, "neighbours_ang": "4 In at 2.646", "bader_charge_e": -0.81}, {"element": "In", "height_ang": -3.63, "neighbours_ang": "1 As at 2.631, 3 As at 2.645", "bader_charge_e": 0.86}, {"element": "As", "height_ang": -1.0, "neighbours_ang": "1 In at 2.352, 1 In at 2.631", "bader_charge_e": -0.64}, {"element": "In", "height_ang": 1.0, "neighbours_ang": "1 As at 2.352, 1 As at 2.589", "bader_charge_e": 0.58}, {"element": "As", "height_ang": 3.59, "neighbours_ang": "1 In at 2.589, 3 In at 2.656", "bader_charge_e": -0.8}, {"element": "In", "height_ang": 4.5, "neighbours_ang": "1 As at 2.629, 3 As at 2.656", "bader_charge_e": 0.82}], "cell_ang": [[4.32, 0.0, 0.0], [2.16, 3.741, 0.0], [-1.08, 1.871, 22.25]], "atoms_ang": ["In 2.160 1.247 0.490", "As 2.160 1.247 3.127", "In 4.320 2.494 4.019", "As 4.320 2.494 6.667", "In 2.160 3.741 7.547", "As 2.160 3.741 10.179", "In 1.080 3.118 12.173", "As 1.080 3.118 14.762", "In 3.240 4.365 15.675", "As 3.240 4.365 18.304", "In 3.240 1.871 19.211", "As 3.240 1.871 21.843"]}}, "free_path": {"highest_energy_mJ_per_m2": {"r2SCAN": 1043, "HSE06": 1054, "PBEsol": 1031, "LDA": 1093}, "agreement": "The methods agree on the sign. They span 62, or 6% of their mean size.", "its_share_of_the_vector": 0.25, "curve_r2SCAN": {"share_of_the_vector": [0.062, 0.125, 0.188, 0.25, 0.312, 0.375, 0.438, 0.5, 0.562, 0.625, 0.688, 0.75, 0.812, 0.875, 0.938], "energy_mJ_per_m2": [222, 633, 935, 1043, 947, 653, 247, 28.6, 247, 653, 947, 1043, 935, 633, 222], "restoring_stress_GPa": [14.3, 14.24, 7.72, 0.25, -7.28, -14.0, -14.09, 0.0, 14.09, 14.01, 7.28, -0.25, -7.72, -14.24, -14.3], "expansion_along_the_normal_ang": [0.06, 0.18, 0.27, 0.3, 0.27, 0.18, 0.07, 0.02, 0.07, 0.18, 0.27, 0.3, 0.27, 0.18, 0.06], "move_to_the_side_ang": [-0.09, -0.31, -0.51, -0.68, -0.82, -0.99, -1.16, -1.23, -1.16, -0.99, -0.82, -0.68, -0.51, -0.31, -0.09], "gap_on_the_mesh_eV": [0.75, 0.29, 0.05, 0.05, 0.08, 0.29, 0.73, 1.07, 0.73, 0.29, 0.08, 0.05, 0.05, 0.29, 0.75], "shortest_distance_across_the_plane_ang": ["As–In 2.50", "As–In 2.46", "As–In 2.47", "As–In 2.50", "As–In 2.47", "As–In 2.46", "As–In 2.50", "As–In 2.65", "As–In 2.50", "As–In 2.46", "As–In 2.47", "As–In 2.50", "As–In 2.47", "As–In 2.46", "As–In 2.50"]}, "at_the_highest_point_r2SCAN": {"on_the_coarser_mesh_mJ_per_m2": 1042, "nearest_inequivalent_atoms": [{"element": "As", "height_ang": -4.12, "neighbours_ang": "2 In at 2.641, 2 In at 2.648", "bader_charge_e": -0.83}, {"element": "In", "height_ang": -3.24, "neighbours_ang": "1 As at 2.612, 1 As at 2.641, 2 As at 2.648", "bader_charge_e": 0.87}, {"element": "As", "height_ang": -0.63, "neighbours_ang": "2 In at 2.497, 1 In at 2.612", "bader_charge_e": -0.87}, {"element": "In", "height_ang": 0.63, "neighbours_ang": "2 As at 2.497, 1 As at 2.617", "bader_charge_e": 0.82}, {"element": "As", "height_ang": 3.24, "neighbours_ang": "1 In at 2.617, 3 In at 2.646", "bader_charge_e": -0.84}, {"element": "In", "height_ang": 4.13, "neighbours_ang": "1 As at 2.637, 3 As at 2.646", "bader_charge_e": 0.85}], "cell_ang": [[4.32, 0.0, 0.0], [2.16, 3.741, 0.0], [-0.049, -1.275, 21.466]], "atoms_ang": ["In 2.200 1.270 0.388", "As 2.199 1.270 3.028", "In 4.359 2.517 3.916", "As 4.347 2.510 6.557", "In 4.342 0.013 7.439", "As 4.304 -0.009 10.051", "In 2.145 -0.009 11.303", "As 2.144 -0.009 13.920", "In 4.302 1.237 14.803", "As 4.311 1.242 17.440", "In 2.152 2.489 18.329", "As 2.151 2.489 20.967"]}}, "perfect_crystal_r2SCAN": {"space_group": "F-43m (216)", "unstrained_cell_to_which_the_indices_refer": {"a_ang": 6.109, "b_ang": 6.109, "c_ang": 6.109, "alpha": 90.0, "beta": 90.0, "gamma": 90.0}, "bulk_modulus_at_fixed_shape_and_sites_GPa": 57, "unstrained_gap_eV": 0.09, "atoms": [{"element": "In", "neighbours_ang": "4 As at 2.645", "bader_charge_e": 0.84}, {"element": "As", "neighbours_ang": "4 In at 2.645", "bader_charge_e": -0.84}]}, "notes_on_the_results": {"doubts": ["In HSE06 the DFT code warned of gap_may_close. That is a numerical caution on a cell with little or no gap, and not a finding."]}, "run_times": ["r²SCAN relaxation of the perfect crystal, in the DFT code (2 atoms): 10 s on 8 vCPUs (AMD EPYC).", "a search of paths of slip on the learned potential PET-MAD (8 atoms): 27 s on 16 vCPUs (AMD EPYC).", "r²SCAN single points of the perfect crystal, in the DFT code (12 atoms): 37 s on 8 vCPUs (Intel Xeon).", "r²SCAN relaxations and single points along a slip, in the DFT code, 3 runs (12 atoms): 94 to 1,384 s each on 16 vCPUs (Intel Xeon, Intel Xeon 6975P-C).", "HSE06 single points on r²SCAN's structures, in the DFT code (12 atoms): 303 s on 16 vCPUs (AMD EPYC).", "PBEsol search for the perfect crystal's volume, in the DFT code (2 atoms): 4 s on 8 vCPUs (AMD EPYC).", "PBEsol single points on r²SCAN's structures, in the DFT code (12 atoms): 90 s on 16 vCPUs (Intel Xeon).", "LDA search for the perfect crystal's volume, in the DFT code (2 atoms): 4 s on 8 vCPUs (AMD EPYC).", "LDA single points on r²SCAN's structures, in the DFT code (12 atoms): 50 s on 16 vCPUs (AMD EPYC)."]}